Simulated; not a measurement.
{"formula": "AgPS2", "space_group": "C2/c", "property": "infrared spectrum", "method": {"name": "r²SCAN, from the harmonic vibrations at Γ and the Born charges", "program": "dft", "known_error": "In our tests of r²SCAN on 200 measured infrared and Raman lines of 41 crystals, half of the frequencies were within 1.6% and nine in ten within 7%, soft ones worst, but no intensity was compared with a measurement."}, "notes": ["By symmetry, the optical modes are 10Ag + 11Bg, seen in Raman spectra alone; and 12Au + 12Bu, seen in infrared spectra alone.", "Only a few kinds of bond are examined in naming a mode's motion, so it may also stretch others.", "The lines are at their harmonic, transverse frequencies. Stability away from Γ wasn't calculated. Intensities are areas, averaged over directions and for a mole of the formula as it's written. A relative one has the largest as 100, and is null where symmetry forbids the line. Brackets give the direction of the field that is absorbed. Only the main shares of the kinetic energy are given.", "The remaining notes are on the crystal's structure and ground state.", "r²SCAN puts Cu's and Ag's filled d levels too high, so such a compound's gap is typically 0.6 to 1.1 eV too narrow, and can close."], "values": {"infrared_active_lines": 24, "strongest_line_cm-1": 385, "its_intensity_km_per_mol": 290, "total_intensity_km_per_mol": 867, "highest_polar_longitudinal_frequency_cm-1": 500, "lines": [{"frequency_cm-1": 26, "symmetry": "Bu (⊥ b)", "relative_intensity": 0, "raman_active": false, "kinetic_energy": "Ag 92%"}, {"frequency_cm-1": 34, "symmetry": "Ag", "relative_intensity": null, "raman_active": true, "kinetic_energy": "Ag 72%, S 19%"}, {"frequency_cm-1": 38, "symmetry": "Au (∥ b)", "relative_intensity": 0, "raman_active": false, "kinetic_energy": "Ag 95%"}, {"frequency_cm-1": 40, "symmetry": "Bg", "relative_intensity": null, "raman_active": true, "kinetic_energy": "Ag 62%, S 28%"}, {"frequency_cm-1": 43, "symmetry": "Au (∥ b)", "relative_intensity": 0, "raman_active": false, "kinetic_energy": "Ag 92%"}, {"frequency_cm-1": 45, "symmetry": "Bg", "relative_intensity": null, "raman_active": true, "kinetic_energy": "Ag 91%"}, {"frequency_cm-1": 48, "symmetry": "Bu (⊥ b)", "relative_intensity": 1, "raman_active": false, "kinetic_energy": "Ag 88%"}, {"frequency_cm-1": 57, "symmetry": "Au (∥ b)", "relative_intensity": 2, "raman_active": false, "kinetic_energy": "Ag 69%, S 22%"}, {"frequency_cm-1": 60, "symmetry": "Bu (⊥ b)", "relative_intensity": 1, "raman_active": false, "kinetic_energy": "Ag 71%, S 17%"}, {"frequency_cm-1": 72, "symmetry": "Bg", "relative_intensity": null, "raman_active": true, "kinetic_energy": "S 54%, P 43%"}, {"frequency_cm-1": 74, "symmetry": "Ag", "relative_intensity": null, "raman_active": true, "kinetic_energy": "S 48%, P 33%, Ag 18%"}, {"frequency_cm-1": 79, "symmetry": "Bu (⊥ b)", "relative_intensity": 2, "raman_active": false, "kinetic_energy": "Ag 55%, S 29%, P 16%"}, {"frequency_cm-1": 103, "symmetry": "Au (∥ b)", "relative_intensity": 1, "raman_active": false, "kinetic_energy": "Ag 46%, S 37%, P 17%"}, {"frequency_cm-1": 109, "symmetry": "Bg", "relative_intensity": null, "raman_active": true, "kinetic_energy": "S 58%, P 25%, Ag 16%"}, {"frequency_cm-1": 120, "symmetry": "Bu (⊥ b)", "relative_intensity": 3, "raman_active": false, "kinetic_energy": "S 54%, Ag 30%, P 17%"}, {"frequency_cm-1": 138, "symmetry": "Ag", "relative_intensity": null, "raman_active": true, "kinetic_energy": "S 63%, P 28%"}, {"frequency_cm-1": 140, "symmetry": "Au (∥ b)", "relative_intensity": 2, "raman_active": false, "kinetic_energy": "S 55%, P 30%"}, {"frequency_cm-1": 168, "symmetry": "Bg", "relative_intensity": null, "raman_active": true, "kinetic_energy": "S 76%, Ag 22%"}, {"frequency_cm-1": 171, "symmetry": "Ag", "relative_intensity": null, "raman_active": true, "kinetic_energy": "S 71%, P 29%"}, {"frequency_cm-1": 175, "symmetry": "Au (∥ b)", "relative_intensity": 0, "raman_active": false, "kinetic_energy": "S 64%, P 34%"}, {"frequency_cm-1": 184, "symmetry": "Ag", "relative_intensity": null, "raman_active": true, "kinetic_energy": "S 78%, P 21%"}, {"frequency_cm-1": 186, "symmetry": "Bu (⊥ b)", "relative_intensity": 7, "raman_active": false, "kinetic_energy": "S 68%, Ag 26%"}, {"frequency_cm-1": 197, "symmetry": "Au (∥ b)", "relative_intensity": 2, "raman_active": false, "kinetic_energy": "S 83%"}, {"frequency_cm-1": 210, "symmetry": "Bg", "relative_intensity": null, "raman_active": true, "kinetic_energy": "S 72%, P 25%"}, {"frequency_cm-1": 223, "symmetry": "Bu (⊥ b)", "relative_intensity": 0, "raman_active": false, "kinetic_energy": "S 62%, P 35%"}, {"frequency_cm-1": 223, "symmetry": "Bg", "relative_intensity": null, "raman_active": true, "kinetic_energy": "S 79%, P 20%"}, {"frequency_cm-1": 230, "symmetry": "Bu (⊥ b)", "relative_intensity": 3, "raman_active": false, "kinetic_energy": "S 76%"}, {"frequency_cm-1": 251, "symmetry": "Ag", "relative_intensity": null, "raman_active": true, "kinetic_energy": "S 76%, P 24%"}, {"frequency_cm-1": 258, "symmetry": "Au (∥ b)", "relative_intensity": 0, "raman_active": false, "kinetic_energy": "S 65%, P 30%"}, {"frequency_cm-1": 299, "symmetry": "Ag", "relative_intensity": null, "raman_active": true, "kinetic_energy": "S 88%"}, {"frequency_cm-1": 313, "symmetry": "Bg", "relative_intensity": null, "raman_active": true, "kinetic_energy": "S 89%"}, {"frequency_cm-1": 317, "symmetry": "Au (∥ b)", "relative_intensity": 0, "raman_active": false, "kinetic_energy": "S 78%, Ag 17%"}, {"frequency_cm-1": 328, "symmetry": "Bu (⊥ b)", "relative_intensity": 1, "raman_active": false, "kinetic_energy": "S 80%, Ag 15%"}, {"frequency_cm-1": 340, "symmetry": "Au (∥ b)", "relative_intensity": 78, "raman_active": false, "kinetic_energy": "S 56%, P 43%", "motion": "stretches P–S"}, {"frequency_cm-1": 341, "symmetry": "Ag", "relative_intensity": null, "raman_active": true, "kinetic_energy": "S 56%, P 44%", "motion": "stretches P–S"}, {"frequency_cm-1": 363, "symmetry": "Au (∥ b)", "relative_intensity": 0, "raman_active": false, "kinetic_energy": "S 52%, P 48%", "motion": "stretches P–S"}, {"frequency_cm-1": 363, "symmetry": "Ag", "relative_intensity": null, "raman_active": true, "kinetic_energy": "S 51%, P 49%", "motion": "stretches P–S"}, {"frequency_cm-1": 385, "symmetry": "Bu (⊥ b)", "relative_intensity": 100, "raman_active": false, "kinetic_energy": "P 54%, S 46%", "motion": "stretches P–S"}, {"frequency_cm-1": 397, "symmetry": "Bg", "relative_intensity": null, "raman_active": true, "kinetic_energy": "P 52%, S 48%", "motion": "stretches P–S"}, {"frequency_cm-1": 424, "symmetry": "Bu (⊥ b)", "relative_intensity": 9, "raman_active": false, "kinetic_energy": "P 53%, S 46%", "motion": "stretches P–S"}, {"frequency_cm-1": 430, "symmetry": "Bg", "relative_intensity": null, "raman_active": true, "kinetic_energy": "P 54%, S 46%", "motion": "stretches P–S"}, {"frequency_cm-1": 477, "symmetry": "Au (∥ b)", "relative_intensity": 10, "raman_active": false, "kinetic_energy": "P 53%, S 47%", "motion": "stretches P–S"}, {"frequency_cm-1": 478, "symmetry": "Ag", "relative_intensity": null, "raman_active": true, "kinetic_energy": "P 50%, S 50%", "motion": "stretches P–S"}, {"frequency_cm-1": 479, "symmetry": "Bu (⊥ b)", "relative_intensity": 73, "raman_active": false, "kinetic_energy": "P 58%, S 42%", "motion": "stretches P–S"}, {"frequency_cm-1": 486, "symmetry": "Bg", "relative_intensity": null, "raman_active": true, "kinetic_energy": "P 56%, S 44%", "motion": "stretches P–S"}]}, "structure": {"cell": {"a": 12.59, "b": 4.573, "c": 12.398, "beta": 90.08}, "sites": [["Ag", "4a", 0, 0, 0], ["Ag", "4e", 0, 0.3546, 0.25], ["P", "8f", 0.2238, 0.1403, 0.854], ["S", "8f", 0.0925, 0.3817, 0.9053], ["S", "8f", 0.1649, 0.0282, 0.1996]], "relaxed_in": "r²SCAN", "starting_structure": "a guess, made by putting other elements into another crystal's structure, and relaxing or resizing it with learned potentials"}, "ground_state": {"method": "r²SCAN", "program": "dft", "energy_above_hull_meV_per_atom": 80, "magnetic_order": "none"}, "notes_on_the_results": {"notes": ["The Born charges, as means over directions and each element's atoms, are 0.94 for Ag, 1.64 for P and −1.29 for S. A line's dipole needn't follow from the mean Born charges, since their principal values run from 0.58 to 1.34 for Ag, from 0.13 to 2.81 for P and from −2.62 to −0.32 for S.", "The remaining notes are on the crystal's structure and ground state.", "Another structure of this formula, one built by analogy with a form of AgAsS₂, in space group R-3, lies 12 meV per atom below the crystal."]}, "run_times": {"this_property": ["r²SCAN DFPT Γ-point phonons, permittivity and Born charges with their ground state (16 atoms, 48 k-points, further k-points of its own for the field's response): 43 s on 16 vCPUs (AMD EPYC)."]}}